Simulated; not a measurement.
{"property": "how strain changes a point defect's energies", "host": "zircon-type HfSiO4", "formula": "HfSiO4", "defect": "B on a site of Si paired with F on a site of O", "symbol": "B_Si–F_O", "method": "Plane-wave PAW DFT, in a supercell of 180 sites with one k-point away from Γ, Gaussian smearing of 0.01 eV and no symmetry, at 0 K and without vibrations, dispersion or spin–orbit coupling. Each charge starts from its own lowest site, structure and spin, which a search of many sites, rebonded shapes and random moves had found in r²SCAN and HSE06, without strain and with an older build. HSE06 relaxed the atoms to 0.005 eV/Å without strain, and to 0.01 at each strain of the series. DD-r²SCAN, r²SCAN and HSEsol each moved the atoms again, without strain. Each method has its own lattice and elastic constants, and its cutoff's middle is 510 eV in HSE06, 570 eV in DD-r²SCAN, 570 eV in r²SCAN and 570 eV in HSEsol. DD-r²SCAN is a dielectric-dependent global hybrid on r²SCAN, whose 26.9% of exact exchange is the inverse of r²SCAN's optical permittivity. Each relaxed cell was searched for lower electronic states, with an open shell's net spin held. A strained one starts from the unstrained structure and magnetic order, so another form may come lower under strain. Dipoles come from the stress less the perfect supercell's, averaged over the defect's own symmetry. Charged formation energies have Kumagai and Oba's correction, with r²SCAN's static permittivity and its slope in the strain. Their dipoles take the band edge's own slope, in place of the program's estimated offset.", "known_error": "Against measurements, and as a share of their mean size, HSE06 missed the volumes of 12 dopants in Si, Ge, GaAs and diamond by 20% on average, the pressure shifts of 16 levels in Si, Ge, GaAs and InP by 19%, and the traceless dipoles of 6 defects in Si and diamond by 26%, with every clear sign right. Most of those levels' shifts are largely the band's own. No other host was checked, and so no oxide or nitride.", "definitions": "Strain and stress are positive in tension. The conventional cell's a lies along x and its b in the plane of x and y, and tensors are listed as xx, yy, zz, yz, xz and xy. The elastic dipole is minus the formation energy's slope in the strain, with the atoms' chemical potentials fixed. The relaxation volume is that energy's slope in the pressure, where 1 Å³ is 6.24 meV/GPa. It's the crystal's change of volume at a fixed number of sites. An atom's listed neighbours are only its nearest, and may leave out bonds that are over about a tenth longer. A charged defect's values depend on where its electrons go, and have the Fermi level tied to the valence band's top unless they name the conduction band. Where a strain splits either edge, dipoles and slopes take its mean, while the series takes the highest valence state and the lowest conduction one. Under biaxial strain the crystal is a film on the named plane with a free face, and under uniaxial stress a bar along the named direction with free sides, both by linear elasticity. Slopes are for the printed orientation under each equivalent plane or direction. The series takes at each sign the one that lowers the energy most, as if the defect could turn. Each charge is oriented and turned by itself, so the difference of two charges' printed slopes needn't be a level's. The values hold only for the printed form and its copies under the host's symmetry. Any form on an unlike site or along an unlike bond wasn't strained, though it can lie close in energy and have slopes of the other sign.", "notes": ["At the charge -2: In the search this pair lay above its separated parts at every Fermi level, so it isn't bound, and would last only while they can't move.", "All the methods share a supercell and k-point that needn't have the host's symmetry. Where an unpaired electron has nearly equal orbitals to choose from, that can pick one or turn the dipole.", "r²SCAN has no value for the charge +1, since its spin was shared out differently."], "host_crystal": {"space_group": "I4_1/amd", "a_b_c_Å": {"HSE06": [6.591, 6.591, 5.958], "DD-r²SCAN": [6.552, 6.552, 5.937], "r²SCAN": [6.581, 6.581, 5.971], "HSEsol": [6.547, 6.547, 5.927]}, "volume_per_atom_Å3": {"HSE06": 10.78, "DD-r²SCAN": 10.62, "r²SCAN": 10.78, "HSEsol": 10.58}, "bulk_modulus_GPa": {"HSE06": 231, "DD-r²SCAN": 248, "r²SCAN": 235, "HSEsol": 244}, "elastic_constants_in_HSE06_GPa": {"C11": 438, "C12": 66, "C13": 155, "C33": 507, "C44": 116, "C66": 53}, "band_gap_eV": {"HSE06": 7.24, "DD-r²SCAN": 8.67, "r²SCAN": 5.99, "HSEsol": 7.25}, "gap_under_pressure_meV_per_GPa": {"HSE06": 24.6, "DD-r²SCAN": 24.3, "r²SCAN": 24.8, "HSEsol": 22.5}, "dipole_to_add_per_unit_charge_for_the_conduction_band_in_HSE06_eV": [5.8, 5.8, 5.3, 0.0, 0.0, 0.0]}, "states": [{"charge": 1, "net_spin_μB": 1, "structure_in_HSE06": {"point_group_within_0.04_Å": "m", "in_words": "One B has 3 O at 1.34 to 1.43 Å, and lies 0.48 Å from a site of Si, which in the perfect crystal has 4 neighbours at a mean 1.62 Å. One F has 2 Hf at 2.10 to 2.23 Å, 1 B at 2.22 Å and 2 O at 2.40 to 2.42 Å, and lies on a site of O, which in the perfect crystal has 3 neighbours at a mean 2.00 Å. The largest moments, in μB, are 0.74 on O.", "nearest_atoms_Å": ["B 0.00 -0.81 -0.76", "F 0.00 0.80 0.77", "O -1.15 -0.57 -1.42", "O 1.15 -0.57 -1.42", "O 0.00 -1.59 0.43", "Hf 0.00 2.88 1.10", "Hf 0.00 -0.42 2.63", "O 0.00 1.62 3.02"]}, "Bader_charges_and_volumes_in_HSE06": "B +2.42 e and 1.3 Å³; F -0.79 e and 11.8 Å³; the perfect host's Hf +2.85 e and 9.4 Å³; the perfect host's O -1.54 e and 13.1 Å³; the perfect host's Si +3.30 e and 2.8 Å³", "elastic_dipole_eV": {"HSE06": [-6.8, 2.1, -4.5, 3.8, 0.0, 0.0], "DD-r²SCAN": [-7.5, 2.5, -4.7, 3.7, 0.0, 0.0], "HSEsol": [-7.2, 0.8, -6.0, 3.5, 0.0, 0.0]}, "relaxation_volume_Å3": {"HSE06": -2.0, "DD-r²SCAN": -1.9, "HSEsol": -2.5}, "relaxation_volume_with_the_Fermi_level_at_the_conduction_band_Å3": {"HSE06": 2.0, "DD-r²SCAN": 2.0, "HSEsol": 1.1}, "slopes_of_the_formation_energy": {"meV_per_%_of_biaxial_strain": {"(0 0 1)": {"HSE06": 20, "DD-r²SCAN": 21, "HSEsol": 27}}, "meV_per_%_of_strain_under_uniaxial_stress": {"[1 0 0]": {"HSE06": 56, "DD-r²SCAN": 62, "HSEsol": 55}, "[0 1 0]": {"HSE06": -37, "DD-r²SCAN": -43, "HSEsol": -29}}}}, {"charge": 0, "net_spin_μB": 0, "structure_in_HSE06": {"point_group_within_0.1_Å": "m", "in_words": "One B has 3 O at 1.39 Å, and lies 0.52 Å from a site of Si, which in the perfect crystal has 4 neighbours at a mean 1.62 Å. One F has 2 Hf at 2.08 to 2.21 Å, 1 B at 2.25 Å and 2 O at 2.39 to 2.46 Å, and lies on a site of O, which in the perfect crystal has 3 neighbours at a mean 2.00 Å.", "nearest_atoms_Å": ["B 0.00 -0.88 -0.70", "F 0.00 0.88 0.71", "O 0.00 -1.57 0.50", "O -1.13 -0.59 -1.46", "O 1.13 -0.59 -1.46", "Hf 0.00 2.92 1.07", "Hf 0.00 -0.42 2.49", "O 0.00 1.65 2.96"]}, "Bader_charges_and_volumes_in_HSE06": "B +2.42 e and 1.4 Å³; F -0.79 e and 11.9 Å³", "elastic_dipole_eV": {"HSE06": [-8.0, -1.6, -8.7, 4.6, 0.0, 0.0], "DD-r²SCAN": [-8.5, -1.9, -9.3, 4.7, 0.0, 0.0], "r²SCAN": [-8.2, -1.9, -8.9, 4.5, 0.0, 0.0], "HSEsol": [-8.3, -2.3, -9.4, 4.3, 0.0, 0.0]}, "relaxation_volume_Å3": {"HSE06": -3.9, "DD-r²SCAN": -3.9, "r²SCAN": -4.0, "HSEsol": -4.1}, "slopes_of_the_formation_energy": {"meV_per_%_of_biaxial_strain": {"(0 0 1)": {"HSE06": 42, "DD-r²SCAN": 47, "r²SCAN": 46, "HSEsol": 49}}, "meV_per_%_of_strain_under_uniaxial_stress": {"[1 0 0]": {"HSE06": 54, "DD-r²SCAN": 57, "r²SCAN": 54, "HSEsol": 55}, "[0 1 0]": {"HSE06": -14, "DD-r²SCAN": -13, "r²SCAN": -11, "HSEsol": -9}}}}, {"charge": -2, "net_spin_μB": 0, "structure_in_HSE06": {"point_group_within_0.1_Å": "m", "in_words": "One B lies between the sites, with 3 O at 1.49 to 1.54 Å and 1 Si at 2.07 Å. One F has 2 Hf at 2.05 to 2.18 Å and 1 O at 2.38 Å, and lies on a site of O, which in the perfect crystal has 3 neighbours at a mean 2.00 Å. A site of Si, which in the perfect crystal has 4 neighbours at a mean 1.62 Å, is empty, with 3 O at 1.58 to 1.61 Å and 1 F at 1.75 Å from its middle. The host's other largest moves are Si by 0.41 Å.", "nearest_atoms_Å": ["B 0.00 -1.13 -0.68", "F 0.00 1.22 0.92", "O 0.00 -1.29 0.80", "O -1.16 -0.33 -1.32", "O 1.15 -0.34 -1.32", "Hf 0.00 3.24 1.29", "Si 0.00 -3.00 -1.57", "Hf -0.01 -0.12 2.63", "O -0.01 1.98 3.17"]}, "Bader_charges_and_volumes_in_HSE06": "B +1.11 e and 5.1 Å³; F -0.77 e and 12.3 Å³", "elastic_dipole_eV": {"HSE06": [-2.5, 1.4, 7.1, -1.5, 0.0, 0.0], "DD-r²SCAN": [-2.9, 0.9, 6.8, -1.7, 0.0, 0.0], "r²SCAN": [-2.5, 1.1, 6.9, -1.7, 0.0, 0.0], "HSEsol": [-3.2, 0.4, 6.1, -1.6, 0.0, 0.0]}, "relaxation_volume_Å3": {"HSE06": 0.7, "DD-r²SCAN": 0.5, "r²SCAN": 0.7, "HSEsol": 0.2}, "relaxation_volume_with_the_Fermi_level_at_the_conduction_band_Å3": {"HSE06": -7.1, "DD-r²SCAN": -7.3, "r²SCAN": -7.3, "HSEsol": -7.0}, "slopes_of_the_formation_energy": {"meV_per_%_of_biaxial_strain": {"(0 0 1)": {"HSE06": 55, "DD-r²SCAN": 61, "r²SCAN": 57, "HSEsol": 65}}, "meV_per_%_of_strain_under_uniaxial_stress": {"[1 0 0]": {"HSE06": 47, "DD-r²SCAN": 49, "r²SCAN": 46, "HSEsol": 50}, "[0 1 0]": {"HSE06": 6, "DD-r²SCAN": 9, "r²SCAN": 8, "HSEsol": 12}}}}], "levels": [{"transition": "(+1/0)", "above_the_valence_band_eV": {"HSE06": 0.38, "DD-r²SCAN": 1.11, "HSEsol": 0.28}, "growth_of_its_distance_from_the_valence_band_meV_per_GPa": {"HSE06": -12, "DD-r²SCAN": -13, "HSEsol": -10}, "growth_of_its_distance_from_the_conduction_band_meV_per_GPa": {"HSE06": 37, "DD-r²SCAN": 37, "HSEsol": 32}}, {"transition": "(0/-2)", "above_the_valence_band_eV": {"HSE06": 6.5, "DD-r²SCAN": 7.45, "r²SCAN": 5.62, "HSEsol": 6.54}, "growth_of_its_distance_from_the_valence_band_meV_per_GPa": {"HSE06": 14, "DD-r²SCAN": 14, "r²SCAN": 15, "HSEsol": 13}, "growth_of_its_distance_from_the_conduction_band_meV_per_GPa": {"HSE06": 10, "DD-r²SCAN": 10, "r²SCAN": 10, "HSEsol": 9}}], "agreement_of_the_methods": "Each of the defect's volumes and slopes has 3 to 4 methods. Of the 18 that aren't close to zero, they agree on every sign, and their range is a median 15% of the largest size. They agree on the order of the charges' volumes.", "series_in_HSE06": {"hydrostatic_pressure": {"volume_change_%": [-1.5, 0.0, 1.5], "pressure_GPa": [3.61, 0.0, -3.33], "band_gap_eV": [7.323, 7.238, 7.152], "charge_+1": {"change_in_formation_energy_meV": [-48, 0, 35], "the_same_at_the_conduction_band_meV": [36, 0, -51], "mean_distance_from_B_to_its_3_nearest_O_Å": [1.372, 1.373, 1.375], "mean_distance_from_F_to_its_2_nearest_Hf_Å": [2.167, 2.167, 2.167]}, "charge_0": {"change_in_formation_energy_meV": [-90, 0, 79], "mean_distance_from_B_to_its_3_nearest_O_Å": [1.388, 1.391, 1.394], "mean_distance_from_F_to_its_2_nearest_Hf_Å": [2.143, 2.146, 2.149]}, "charge_-2": {"change_in_formation_energy_meV": [3, 0, -26], "mean_distance_from_B_to_its_3_nearest_O_Å": [1.518, 1.525, 1.531], "mean_distance_from_F_to_its_2_nearest_Hf_Å": [2.109, 2.114, 2.12]}, "(+1/0)_above_the_valence_band_eV": [0.334, 0.376, 0.419], "(0/-2)_above_the_valence_band_eV": [6.547, 6.501, 6.448]}, "biaxial_strain_on_(0 0 1)": {"strain_%": [-2.0, -1.0, 0.0, 1.0, 2.0], "stress_GPa": [-9.11, -4.33, 0.0, 3.88, 7.31], "volume_change_per_unit_strain": 1.39, "band_gap_eV": [7.374, 7.32, 7.238, 7.15, 7.062], "rise_of_the_valence_top_beyond_its_mean_slope_meV": [-2, 1, 0, 5, 11], "charge_+1": {"change_in_formation_energy_meV": [-68, -24, 0, 17, 24], "the_same_at_the_conduction_band_meV": [68, 57, 0, -71, -152], "mean_distance_from_B_to_its_3_nearest_O_Å": [1.369, 1.371, 1.373, 1.374, 1.375], "mean_distance_from_F_to_its_2_nearest_Hf_Å": [2.16, 2.163, 2.167, 2.171, 2.176]}, "charge_0": {"change_in_formation_energy_meV": [-118, -51, 0, 34, 54], "mean_distance_from_B_to_its_3_nearest_O_Å": [1.386, 1.389, 1.391, 1.393, 1.394], "mean_distance_from_F_to_its_2_nearest_Hf_Å": [2.136, 2.141, 2.146, 2.152, 2.158]}, "charge_-2": {"change_in_formation_energy_meV": [-146, -67, 0, 35, 47], "mean_distance_from_B_to_its_3_nearest_O_Å": [1.514, 1.52, 1.525, 1.529, 1.532], "mean_distance_from_F_to_its_2_nearest_Hf_Å": [2.1, 2.107, 2.114, 2.122, 2.13]}, "(+1/0)_above_the_valence_band_eV": [0.325, 0.35, 0.376, 0.393, 0.406], "(0/-2)_above_the_valence_band_eV": [6.487, 6.492, 6.501, 6.501, 6.497]}, "uniaxial_stress_along_[1 0 0]_unless_another_is_named": {"strain_%": [-1.0, 0.0, 1.0], "stress_GPa": [-4.05, 0.0, 3.74], "volume_change_per_unit_strain": 0.66, "band_gap_eV": [7.277, 7.238, 7.197], "charge_+1": {"direction": ["[1 0 0]", null, "[0 1 0]"], "change_in_formation_energy_meV": [-58, 0, -40], "the_same_at_the_conduction_band_meV": [-19, 0, -82], "mean_distance_from_B_to_its_3_nearest_O_Å": [1.371, 1.373, 1.373], "mean_distance_from_F_to_its_2_nearest_Hf_Å": [2.172, 2.167, 2.176]}, "charge_0": {"direction": ["[1 0 0]", null, "[0 1 0]"], "change_in_formation_energy_meV": [-57, 0, -17], "mean_distance_from_B_to_its_3_nearest_O_Å": [1.389, 1.391, 1.391], "mean_distance_from_F_to_its_2_nearest_Hf_Å": [2.15, 2.146, 2.155]}, "charge_-2": {"direction": ["[1 0 0]", null, "[0 1 0]"], "change_in_formation_energy_meV": [-50, 0, -4], "mean_distance_from_B_to_its_3_nearest_O_Å": [1.521, 1.525, 1.526], "mean_distance_from_F_to_its_2_nearest_Hf_Å": [2.117, 2.114, 2.124]}, "(+1/0)_above_the_valence_band_eV": [0.377, 0.376, 0.4], "(0/-2)_above_the_valence_band_eV": [6.504, 6.501, 6.507]}}, "run_times": ["HSE06 relaxation and search for lower states of the perfect supercell, in the DFT code (180 atoms): 38 s on one H200.", "HSE06 relaxation and search for lower states, in the DFT code, 3 runs (180 atoms): 43 to 54 s each on one H100.", "HSE06 relaxations and searches for lower states under strain of the perfect supercell, in the DFT code, 4 runs (180 atoms): 69 to 143 s each on one H200.", "HSE06 relaxations and searches for lower states under strain, in the DFT code, 3 runs (180 atoms): 276 to 353 s each on one H100.", "DD-r²SCAN relaxation and search for lower states of the perfect supercell, in the DFT code (180 atoms): 55 s on one H200.", "DD-r²SCAN relaxation and search for lower states, in the DFT code, 3 runs (180 atoms): 60 to 64 s each on one H100.", "r²SCAN relaxation and search for lower states of the perfect supercell, in the DFT code (180 atoms): 201 s on 16 vCPUs (AMD EPYC).", "r²SCAN relaxation and search for lower states, in the DFT code, 3 runs (180 atoms): 217 to 418 s each on 16 vCPUs (AMD EPYC).", "HSEsol relaxation and search for lower states of the perfect supercell, in the DFT code (180 atoms): 69 s on one H100.", "HSEsol relaxation and search for lower states, in the DFT code, 3 runs (180 atoms): 57 to 61 s each on one H100."]}